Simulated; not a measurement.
{"formula": "La2Au3Sn6", "space_group": "Cmcm", "property": "plasma frequency and Fermi velocity", "method": {"name": "r²SCAN", "program": "The DFT code and BoltzTraP2 26.3.1", "known_error": "In our tests on 28 metals, its plasma frequencies missed the measured ones by 13% in the median and were mostly too high, most of all in the magnets Fe and FeSn, at 1.7 and 2.6 times the measured."}, "notes": ["BoltzTraP2 interpolated the bands from 3112 irreducible k-points. The sums over the Fermi surface are at 300 K, without spin–orbit coupling. The plasma frequency is Drude's, unscreened. All electrons are taken to have one mean free path λ, which isn't calculated. Correlations that make electrons heavier are left out."], "values": {"plasma_frequency_eV": 2.7, "rms_fermi_velocity_1e5_m_per_s": 4.3, "resistivity_times_mean_free_path_1e-16_ohm_m2": 31.9, "lowest_plasma_frequency_eV": 2.61, "highest_plasma_frequency_eV": 2.79, "resistivity_times_mean_free_path_along_best_axis_1e-16_ohm_m2": 29.8, "resistivity_times_mean_free_path_along_worst_axis_1e-16_ohm_m2": 34.9}, "structure": {"cell": {"a": 6.577, "b": 26.308, "c": 6.543}, "sites": [["La", "4c", 0, 0.0944, 0.25], ["La", "4c", 0, 0.404, 0.25], ["Au", "4c", 0, 0.8489, 0.25], ["Au", "8e", 0.2786, 0, 0], ["Sn", "4c", 0, 0.5694, 0.25], ["Sn", "4c", 0, 0.9517, 0.25], ["Sn", "16h", 0.2264, 0.3043, 0.5237]], "relaxed_in": "r²SCAN", "starting_structure": "a guess, made by putting other elements into another crystal's structure, and relaxing or resizing it with learned potentials"}, "ground_state": {"method": "r²SCAN", "program": "dft", "energy_above_hull_meV_per_atom": 0, "magnetic_order": "none"}, "notes_on_the_results": {"notes": ["The plasma frequency is 2.79 eV along c, 2.71 along a and 2.61 along b, with a root mean square of 2.70. On their own k-mesh, these sums have 0.39 states per eV and atom at the Fermi level.", "The resistivity times λ is 29.8 × 10⁻¹⁶ Ω m² along c, 31.4 along a and 34.9 along b, with a harmonic mean of 31.9."]}, "run_times": {"this_property": ["r²SCAN single point with band energies, 15 runs (22 atoms, 72 k-points): from 17 s (bands at 35 k-points) to 3.1 min (bands at 778 k-points) on 16 vCPUs, summing to 25 min.", "BoltzTraP2, band interpolation and Boltzmann transport, 6 runs (22 atoms, 8 bands): from 3 s (35 irreducible k-points) to 51 s (3,112 irreducible k-points) on 4 vCPUs (Intel Xeon), summing to 73 s.", "Together these used 6.7 vCPU-hours."]}}